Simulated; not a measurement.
{"formula": "K2CuH2F8", "space_group": "P2_1/c", "property": "a calculation that gave no result", "of": {"calculation": "magnetocrystalline anisotropy", "settings": {"functional": "r2SCAN", "self-consistent": false}}, "method": {"name": "magnetocrystalline anisotropy, for the crystal as relaxed in r²SCAN", "program": "dft"}, "notes": ["The remaining notes are on the crystal's structure and ground state.", "r²SCAN can choose the wrong magnetic order, or give one to a crystal that really has none."], "caution": "The crystal's structure or ground state is in some doubt; see the notes after the results.", "structure": {"cell": {"a": 5.184, "b": 8.037, "c": 8.315, "beta": 92.65}, "sites": [["K", "4e", 0.4226, 0.1845, 0.7112], ["Cu", "2a", 0, 0, 0], ["H", "4e", 0.1374, 0.6706, 0.0536], ["F", "4e", 0.0932, 0.2291, 0.9608], ["F", "4e", 0.1647, 0.0079, 0.1921], ["F", "4e", 0.2855, 0.5668, 0.4123], ["F", "4e", 0.3007, 0.6098, 0.0613]], "relaxed_in": "r²SCAN", "starting_structure": "a guess, made by putting other elements into another crystal's structure, and relaxing or resizing it with learned potentials"}, "ground_state": {"method": "r²SCAN", "program": "dft", "energy_above_hull_meV_per_atom": 0, "magnetic_order": "ferromagnetic", "kind_of_order_is_decided_in_this_method": false}, "notes_on_the_results": {"notes": ["The anisotropy is not settled, since second variation comes out unstable, and self-consistent runs alone aren't made for an order of so low a symmetry. The finest k-mesh has 54 points, with a smearing of 0.05 eV. An unstable response may be the method's fault, or the calculated collinear order may be no minimum.", "The remaining notes are on the crystal's structure and ground state.", "The magnetic order is undecided, since the lowest states are too close to rank with confidence.", "Without a U, the gap in r²SCAN of a compound with moments on an open d shell can be several times too narrow."]}, "run_times": {"this_calculation": ["r²SCAN single point with force-theorem magnetic anisotropy, stopped by an error, 3 runs (26 atoms, 54 k-points, spin-polarised): 68 s to 1.8 min each on 16 vCPUs (Intel Xeon), summing to 4.4 min.", "r²SCAN single point (26 atoms, 54 k-points, spin-polarised): 27 s on 16 vCPUs (Intel Xeon).", "pymatgen, Ewald sums of magnetic dipoles: 1 s on 4 vCPUs (Intel Xeon).", "Together these used 78 vCPU-minutes."]}}